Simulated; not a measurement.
{"property": "how strain changes a hop's barrier", "host": "bixbyite In2O3", "formula": "In2O3", "defect": "an interstitial Co", "symbol": "Co_i", "charges": [3], "method": "Plane-wave PAW DFT, as the runs below name it.", "no_result": "The saddle search didn't converge in 20 steps: the largest force is 7.46e-01 eV/Å against 2.5e-02, and the curvature +1.896 eV/Å².", "run_times": ["r²SCAN relaxation and search for lower states of the perfect supercell, in the DFT code (160 atoms): 91 s on 16 vCPUs (AMD EPYC).", "r²SCAN relaxation and search for lower states, in the DFT code (161 atoms): 1,922 s on 16 vCPUs (Intel Xeon).", "r²SCAN relaxations and searches for lower states under strain of the perfect supercell, in the DFT code, 4 runs (160 atoms): 141 to 252 s each on 16 vCPUs (AMD EPYC).", "r²SCAN relaxations and searches for lower states under strain, in the DFT code (161 atoms): 6,260 s on 16 vCPUs (AMD EPYC).", "r²SCAN saddle search and search for lower states, in the DFT code, 2 runs (161 atoms): 4,417 to 7,685 s each on 16 vCPUs (AMD EPYC 9755, Intel Xeon)."]}